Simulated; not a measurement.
{"formula": "RbMgAlH6", "space_group": "Imma", "property": "band gap", "method": {"name": "HSE06, without phonons or spin–orbit coupling, but for the values that name the coupling", "program": "dft", "known_error": "In our tests on crystals other than halides to which it gave 4 to 6 eV, HSE06 missed 14 measured band gaps by 0.4 eV on average, nearly always too narrow, and 28 edges of absorption by as much, either way."}, "values": {"band_gap_eV": 4.2, "gap_type": "direct", "valence_top_at": "Γ", "conduction_bottom_at": "Γ", "least_direct_gap_eV": 4.2, "band_gap_with_spin_orbit_eV": 4.2}, "structure": {"cell": {"a": 6.675, "b": 6.893, "c": 9.497}, "sites": [["Rb", "4e", 0, 0.25, 0.6119], ["Mg", "4a", 0, 0, 0], ["Al", "4c", 0.25, 0.25, 0.25], ["H", "4e", 0, 0.25, 0.2994], ["H", "4e", 0, 0.25, 0.9135], ["H", "16j", 0.2159, 0.0721, 0.1261]], "relaxed_in": "r²SCAN", "starting_structure": "a guess, made by putting other elements into another crystal's structure, and relaxing or resizing it with learned potentials"}, "ground_state": {"method": "r²SCAN", "program": "dft", "energy_above_hull_meV_per_atom": 0, "band_gap_eV": 3.76, "magnetic_order": "none"}, "notes_on_the_results": {"notes": ["Spin–orbit coupling doesn't change the gap in r²SCAN on this structure, and so is taken not to change HSE06's."]}, "run_times": {"this_property": ["HSE06 single point with band energies (18 atoms, 3×3×3 k-mesh, bands at 5 k-points): 9 s on 16 vCPUs (Intel Xeon).", "r²SCAN+SOC single point with band energies (18 atoms, 48 k-points, with a search for the band edges over many further k-points): 13 s on 16 vCPUs (Intel Xeon).", "Together these used 5.9 vCPU-minutes.", "Of these, the runs added for a study of the band edges with spin–orbit coupling (methods run: r²SCAN+SOC) used 3.5 vCPU-minutes.", "A calculation may also rest on runs that weren't added for it."]}}